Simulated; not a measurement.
{"formula": "K2Ac2IrO7", "space_group": "R-3c", "property": "effective masses", "method": {"name": "r²SCAN without spin–orbit coupling or phonons, as the bare bands' conductivity masses, averaged over each edge's carriers at 300 K", "program": "The DFT code and BoltzTraP2 26.3.1"}, "notes": ["A carrier's mass is the harmonic mean over directions.", "The distance to the next band is the least at one k-point, among the states within 0.1 eV of the edge.", "The masses are averaged over magnetic domains.", "Spin–orbit coupling on its heavy atoms can change the masses markedly.", "The moments are held in their order, which a real crystal may have lost at 300 K. Another order, even of nearly the same energy, can halve or double a heavy mass.", "Values are capped at 50 mₑ. A heavier mass is only rough, and the interpolation's noise can make it far too light.", "The remaining notes are on the crystal's structure and ground state.", "With spin–orbit coupling a gap in r²SCAN is usually too narrow, so it needn't be nearer the real one than the gap without.", "The magnetic orders were compared without spin–orbit coupling, which is strong on Ir, and can change which is lowest.", "r²SCAN can choose the wrong magnetic order, or give one to a crystal that really has none."], "caution": "Some of these results are doubtful; see the notes after them.", "structure": {"cell": {"a": 5.761, "c": 39.7}, "sites": [["K", "12c", 0, 0, 0.0867], ["Ac", "12c", 0, 0, 0.1916], ["Ir", "6b", 0, 0, 0], ["O", "6a", 0, 0, 0.25], ["O", "36f", 0.0159, 0.466, 0.194]], "relaxed_in": "r²SCAN", "starting_structure": "a guess, made by putting other elements into another crystal's structure, and relaxing or resizing it with learned potentials"}, "values": {"electron_mass_mₑ": 4.6, "electron_masses_by_direction_mₑ": {"in the ab plane": 3.1, "along c": "over 50"}, "electron_density_of_states_mass_mₑ": 9.3, "effective_density_of_conduction_states_at_300_K_per_cm3": 7.1e+20, "distance_to_the_next_conduction_band_of_its_spin_eV": 0.0, "hole_mass_mₑ": 4.0, "hole_masses_by_direction_mₑ": {"in the ab plane": 4.0, "along c": 4.0}, "hole_density_of_states_mass_mₑ": 3.3, "effective_density_of_valence_states_at_300_K_per_cm3": 1.5e+20, "distance_to_the_next_valence_band_of_its_spin_eV": 0.0}, "ground_state": {"method": "r²SCAN", "program": "dft", "energy_above_hull_meV_per_atom": 0, "magnetic_order": "antiferromagnetic"}, "notes_on_the_results": {"notes": ["Electrons: 3.10 mₑ in the ab plane and 250 along c, with a harmonic mean of 4.62. Their density-of-states mass, with all bands and valleys, is 9.28 mₑ. At the edge's own wavevector, the next band of its spin lies 0.01 eV higher. Among the states within 0.1 eV of the edge, that vertical distance falls to zero.", "The gap of these bands, 0.88 eV, is well under HSE06's, 1.94, so their edges may be other states than the real ones, or have other shapes.", "The magnetic cell is twice as large as the crystal's primitive cell. That folds the bands, so the next band can be the same one, brought from another wavevector.", "The remaining notes are on the crystal's structure and ground state.", "The ground state's band edges weren't searched for again with spin–orbit coupling, so its gap with that may be too wide.", "Without a U, the gap in r²SCAN of a compound with moments on an open d shell can be several times too narrow."], "on_the_method": {"known_error": "We have no test on magnets or on bands as narrow as its electrons' and holes', whose masses depend strongly on the functional, and whose real carriers often hop as small polarons."}}, "run_times": {"this_property": ["r²SCAN single point with band energies, 7 runs (48 atoms, 72 k-points, spin-polarised): from 2.1 min (bands at 25 k-points) to 14 min (bands at 261 k-points) on 16 vCPUs (Intel Xeon), summing to 58 min.", "BoltzTraP2, band interpolation and Boltzmann transport (48 atoms, 30 bands, 429 irreducible k-points): 9 s on 4 vCPUs (AMD EPYC).", "Together these used 15 vCPU-hours."]}}